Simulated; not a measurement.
{"property": "migration barrier, by several methods", "host": "ZnO", "host_structure": "wurtzite", "defect": "vacancy of O", "charge": 2, "unpaired_electrons": 0, "definition": "One hop of an atom of O into the fully charged vacancy, over the shortest distance between two sites of that element (in r²SCAN's perfect crystal, 3.21 Å), counted from the lower of its two ends. It had one elastic band, and no other path or form was sought, so it needn't be the barrier to long-range diffusion. That charge needn't be the stable one. This hop runs at 36° to the c axis, which lies along z.", "in_every_method": "The structures are r²SCAN's, in fixed supercells on the host's r²SCAN lattice, and the other methods' values are at those. A method shares the doubts of those that it builds on. There is no zero-point, thermal or spin–orbit term, and the two functionals have no added dispersion term. The supercells have no spin polarisation. A charged cell has a uniform background, and no correction, which would nearly cancel in a barrier.", "check_against_measurements": "The measured barriers were in cubic halides, LiH, MgO and SrTiO₃, and all but one were under 1 eV, so they say little of other oxides, nitrides or higher charges, whose errors may be several times as large.", "methods": [{"method": "r²SCAN", "program": "dft", "how": "Plane-wave PAW DFT at 520 eV, in 300 sites. The structures were relaxed with one mean-value k-point, and the value is from single points with 2×2×2 k-points.", "known_error": "It missed 18 measured barriers of vacancies in simple salts and oxides by 0.10 eV on average (at worst 0.34 too low).", "barrier_eV": 1.53, "energies_of_the_band's_images_as_relaxed_eV": [0.0, 0.5, 0.99, 1.53, 1.11, 0.3, 0.0]}, {"method": "HSE06", "program": "dft", "how": "r²SCAN's value, plus the change from r²SCAN to HSE06 in self-consistent single points, in 96 sites at 520 eV with 2×2×2 k-points.", "known_error": "It missed 18 measured barriers of vacancies in simple salts and oxides by 0.12 eV on average (at worst 0.38 too low).", "barrier_eV": 1.61}, {"method": "RPA+ on r²SCAN's orbitals", "program": "dft", "how": "r²SCAN's value, plus the change from r²SCAN to exact exchange with random-phase correlation and a local short-range correction, evaluated once on r²SCAN's orbitals. That is for the whole cell of 96 sites at 500 eV, without the cores' correlation, at the one k-point (½, ½, 0).", "known_error": "It missed 18 measured barriers of vacancies in simple salts and oxides by 0.09 eV on average (at worst 0.33 too low). Another k-point moved its change by up to 0.24 eV in a test with a small gap, and by 0.03 or less in four others.", "barrier_eV": 1.63, "each_run_with_its_scf": ["29.6 minutes on 32 vCPUs, with 26 GiB", "29.9 minutes on 32 vCPUs, with 26 GiB"]}, {"method": "RPA+ on HSE06's orbitals", "program": "dft", "how": "HSE06's value, plus the change from HSE06 to exact exchange with random-phase correlation and a local short-range correction, evaluated once on HSE06's orbitals. That is for the whole cell of 96 sites at 500 eV, without the cores' correlation, at the one k-point (½, ½, 0).", "known_error": "It missed 18 measured barriers of vacancies in simple salts and oxides by 0.09 eV on average (at worst 0.34 too low). Other k-points moved its change by up to 0.05 eV in five hops in Si and Ge.", "barrier_eV": 1.64, "each_run_with_its_scf": ["35.8 minutes on 32 vCPUs, with 34 GiB", "40.6 minutes on 32 vCPUs, with 34 GiB"]}, {"method": "CCSD(T) embedded in RPA+", "program": "dft", "how": "The value in RPA+ on HSE06's orbitals, plus the change when coupled cluster with singles, doubles and perturbative triples replaces it for 58 electrons on and around 1 O and 5 Zn, in the same cell and at the same k-point. It keeps about 8 to 11 virtual natural orbitals for each occupied one, with an MP2 correction for more. The rest of the crystal stays in RPA+.", "known_error": "It missed 18 measured barriers of vacancies in simple salts and oxides by 0.09 eV on average (at worst 0.34 too low). A larger region or more virtual orbitals moved it by up to 0.03 eV in five simple closed-shell hops.", "barrier_eV": 1.68, "each_run_with_its_scf_and_rpa": ["86.5 minutes on 32 vCPUs, with 39 GiB", "77.9 minutes on 32 vCPUs, with 39 GiB"]}], "warnings_in_those_runs": {"correlation_precision": "With these settings, the correlated method runs partly below double precision."}, "structures": {"about": "r²SCAN's places in the smaller cell, in Å, of the atoms near the change, at the minimum and then at the saddle, where like atoms are paired by nearness. A star marks CCSD(T)'s region.", "unit_cell_ang": [[3.235, 0.0, 0.0], [-1.618, 2.802, 0.0], [0.0, 0.0, 5.211]], "supercell_ang": [[0.0, 0.0, 10.422], [0.0, 11.207, 0.0], [-9.705, -5.603, 0.0]], "atoms": ["O* 0.00 0.00 0.00 → 0.51 -0.92 1.70", "Zn* 1.63 -0.94 0.15 → 1.89 -1.07 0.51", "Zn* -0.34 0.20 3.38 → -0.17 0.02 3.25", "Zn* -1.62 -0.95 0.60 → -1.49 -1.09 0.91", "Zn* 0.01 1.88 0.60 → 0.05 2.20 0.81", "Zn* -0.03 0.02 -2.02 → 0.03 -0.01 -2.47", "O -1.61 -0.95 2.59 → -1.85 -0.96 2.83", "Zn 1.63 -3.22 3.38 → 1.48 -2.92 3.15", "O 1.63 -2.83 0.00 → 1.71 -2.90 -0.10", "O 0.03 1.87 2.59 → -0.03 1.91 2.69", "O 0.00 -3.74 2.59 → -0.11 -3.80 2.56", "Zn 0.00 -3.76 0.60 → 0.06 -3.75 0.58", "O 1.63 -0.94 -2.55 → 1.68 -0.95 -2.64", "O -1.61 -0.95 -2.60 → -1.59 -0.96 -2.65", "O 0.02 1.88 -2.60 → 0.04 1.87 -2.62", "O -3.22 -0.01 -0.01 → -3.00 -0.07 0.06", "O -1.60 2.79 -0.01 → -1.56 2.77 0.00", "O 1.63 2.79 0.00 → 1.66 2.77 -0.01", "O -1.60 -2.81 0.00 → -1.56 -2.80 -0.01", "O 3.27 0.00 0.00 → 3.32 -0.01 -0.05"]}, "run_times": ["r²SCAN relaxation of the crystal, in the DFT code (4 atoms): 12 s on 16 vCPUs (AMD EPYC).", "r²SCAN relaxation, in the DFT code, 4 runs (95 to 299 atoms): 24 to 145 s each on 16 vCPUs (AMD EPYC).", "r²SCAN elastic band, in the DFT code, 2 runs (95 to 299 atoms): 58 to 514 s each on 32 vCPUs (AMD EPYC).", "r²SCAN single point, in the DFT code, 4 runs (95 to 299 atoms): 20 to 657 s each on 16 vCPUs (AMD EPYC, Intel Xeon).", "HSE06 single point, in the DFT code, 2 runs (95 atoms): 118 to 123 s each on 16 vCPUs (AMD EPYC).", "RPA+ single point on r²SCAN's orbitals, in the DFT code, 2 runs (95 atoms): 1,776 to 1,794 s each on 32 vCPUs (AMD EPYC).", "RPA+ single point on HSE06's orbitals, in the DFT code, 2 runs (95 atoms): 2,147 to 2,437 s each on 32 vCPUs (AMD EPYC).", "CCSD(T) within RPA+ single point on HSE06's orbitals, in the DFT code, 2 runs (95 atoms): 4,674 to 5,190 s each on 32 vCPUs (AMD EPYC)."]}